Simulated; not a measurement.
{"property": "how strain changes a point defect's energies", "host": "rhombohedral LaAlO3", "formula": "LaAlO3", "defect": "Cu on a site of Al", "symbol": "Cu_Al", "method": "Plane-wave PAW DFT, in a supercell of 160 sites with one k-point away from Γ, Gaussian smearing of 0.01 eV and no symmetry, at 0 K and without vibrations, dispersion or spin–orbit coupling. Each charge starts from its own lowest site, structure and spin, which a search of many sites, rebonded shapes and random moves had found in r²SCAN and HSE06, without strain. HSE06 relaxed the atoms to 0.005 eV/Å without strain, and to 0.01 at each strain of the series. DD-r²SCAN and r²SCAN each moved the atoms again, without strain. Each method has its own lattice and elastic constants, and its cutoff's middle is 510 eV in HSE06, 570 eV in DD-r²SCAN and 570 eV in r²SCAN. DD-r²SCAN is a dielectric-dependent global hybrid on r²SCAN, whose 22.6% of exact exchange is the inverse of r²SCAN's optical permittivity. Each relaxed cell was searched for lower electronic states, with an open shell's net spin held. A strained one starts from the unstrained structure and magnetic order, so another form may come lower under strain. Dipoles come from the stress less the perfect supercell's, averaged over the defect's own symmetry. Charged formation energies have Kumagai and Oba's correction, with r²SCAN's static permittivity and its slope in the strain. Their dipoles take the band edge's own slope, in place of the program's estimated offset.", "known_error": "Against measurements, and as a share of their mean size, HSE06 missed the volumes of 12 dopants in Si, Ge, GaAs and diamond by 20% on average, the pressure shifts of 16 levels in Si, Ge, GaAs and InP by 19%, and the traceless dipoles of 6 defects in Si and diamond by 26%, with every clear sign right. Most of those levels' shifts are largely the band's own. No other host was checked, and so no oxide or nitride.", "definitions": "Strain and stress are positive in tension. The conventional cell's a lies along x and its b in the plane of x and y, and tensors are listed as xx, yy, zz, yz, xz and xy. The elastic dipole is minus the formation energy's slope in the strain, with the atoms' chemical potentials fixed. The relaxation volume is that energy's slope in the pressure, where 1 Å³ is 6.24 meV/GPa. It's the crystal's change of volume at a fixed number of sites. An atom's listed neighbours are only its nearest, and may leave out bonds that are over about a tenth longer. A charged defect's values depend on where its electrons go, and have the Fermi level tied to the valence band's top unless they name the conduction band. Where a strain splits either edge, dipoles and slopes take its mean, while the series takes the highest valence state and the lowest conduction one. Under biaxial strain the crystal is a film on the named plane with a free face, and under uniaxial stress a bar along the named direction with free sides, both by linear elasticity. Slopes are for the printed orientation under each equivalent plane or direction. The series takes at each sign the one that lowers the energy most, as if the defect could turn. Each charge is oriented and turned by itself, so the difference of two charges' printed slopes needn't be a level's. The values hold only for the printed form and its copies under the host's symmetry. Any form on an unlike site or along an unlike bond wasn't strained, though it can lie close in energy and have slopes of the other sign.", "notes": ["This host's stress is far from linear in a strain of 1%, so its elastic constants, and the volumes and slopes that rest on them, are rough.", "By the search it can also take the charge +1 and +2, at which it wasn't strained.", "All the methods share a supercell and k-point that needn't have the host's symmetry. Where an unpaired electron has nearly equal orbitals to choose from, that can pick one or turn the dipole.", "At a biaxial strain of -2% in HSE06, the charge 0 may have changed its form, as its energy is 22 meV lower than the stresses account for.", "The series has no value for the charge -1 at a biaxial strain of -2% and a biaxial strain of -1%, since the whole supercell distorted, so the strained host may not be stable around it.", "At a biaxial strain of -2% in HSE06, the charge -2 may have changed its form, as its energy is 228 meV higher than the stresses account for.", "The series has no value for the charge -2 at a biaxial strain of -1%, since the whole supercell distorted, so the strained host may not be stable around it."], "host_crystal": {"space_group": "R-3c", "a_b_c_Å": {"HSE06": [5.359, 5.359, 13.07], "DD-r²SCAN": [5.341, 5.341, 13.046], "r²SCAN": [5.369, 5.369, 13.111]}, "volume_per_atom_Å3": {"HSE06": 10.83, "DD-r²SCAN": 10.74, "r²SCAN": 10.91}, "bulk_modulus_GPa": {"HSE06": 200, "DD-r²SCAN": 211, "r²SCAN": 200}, "elastic_constants_in_HSE06_GPa": {"C11": 333, "C12": 166, "C13": 95, "C14": 47, "C24": -47, "C33": 425, "C44": 115, "C56": 47, "C66": 83}, "band_gap_eV": {"HSE06": 5.46, "DD-r²SCAN": 6.22, "r²SCAN": 4.39}, "gap_under_pressure_meV_per_GPa": {"HSE06": -9.1, "DD-r²SCAN": -8.3, "r²SCAN": -5.9}, "dipole_to_add_per_unit_charge_for_the_conduction_band_in_HSE06_eV": [-3.9, -3.9, 2.6, 0.0, 0.0, 0.0]}, "states": [{"charge": 0, "net_spin_μB": 2, "structure_in_HSE06": {"point_group_within_0.04_Å": "-3", "in_words": "One Cu has 6 O at 1.95 Å, and lies on a site of Al, which in the perfect crystal has 6 neighbours at a mean 1.90 Å. The largest moments, in μB, are 1.12 on Cu, 0.12 on O, 0.12 on O and 0.12 on O.", "nearest_atoms_Å": ["Cu 0.00 0.00 0.00", "O -1.25 0.99 -1.11", "O 0.23 1.58 1.11", "O 1.48 0.59 -1.11", "O -1.48 -0.59 1.11", "O -0.23 -1.58 -1.11", "O 1.25 -0.99 1.11"]}, "Bader_charges_and_volumes_in_HSE06": "Cu +1.54 e and 6.8 Å³; the perfect host's Al +2.59 e and 3.1 Å³; the perfect host's La +2.19 e and 16.3 Å³; the perfect host's O -1.59 e and 11.6 Å³", "elastic_dipole_eV": {"HSE06": [5.0, 5.0, 3.4, 0.0, 0.0, 0.0], "DD-r²SCAN": [4.5, 4.5, 3.3, 0.0, 0.0, 0.0], "r²SCAN": [5.3, 5.3, 3.7, 0.0, 0.0, 0.0]}, "relaxation_volume_Å3": {"HSE06": 3.6, "DD-r²SCAN": 3.1, "r²SCAN": 3.8}, "slopes_of_the_formation_energy": {"meV_per_%_of_biaxial_strain": {"(0 0 1)": {"HSE06": -84, "DD-r²SCAN": -76, "r²SCAN": -89}}, "meV_per_%_of_strain_under_uniaxial_stress": {"[1 0 0], [1 1 0], [0 1 0]": {"HSE06": -18, "DD-r²SCAN": -18, "r²SCAN": -20}}}}, {"charge": -1, "net_spin_μB": 1, "structure_in_HSE06": {"point_group_within_0.04_Å": "-1", "in_words": "One Cu has 6 O at 1.95 to 2.05 Å, and lies on a site of Al, which in the perfect crystal has 6 neighbours at a mean 1.90 Å. The largest moments, in μB, are 0.78 on Cu.", "nearest_atoms_Å": ["Cu 0.00 0.00 0.00", "O 1.26 -0.96 1.12", "O -1.26 0.96 -1.12", "O -0.25 -1.69 -1.12", "O 0.25 1.69 1.12", "O -1.56 -0.60 1.19", "O 1.56 0.60 -1.19"]}, "Bader_charges_and_volumes_in_HSE06": "Cu +1.29 e and 7.5 Å³", "elastic_dipole_eV": {"HSE06": [11.5, 11.1, 10.0, 1.1, -1.3, 0.2], "DD-r²SCAN": [11.5, 11.1, 10.3, 1.1, -1.2, 0.2], "r²SCAN": [10.9, 10.6, 9.7, 1.2, -1.1, 0.1]}, "relaxation_volume_Å3": {"HSE06": 8.7, "DD-r²SCAN": 8.3, "r²SCAN": 8.3}, "relaxation_volume_with_the_Fermi_level_at_the_conduction_band_Å3": {"HSE06": 10.2, "DD-r²SCAN": 9.7, "r²SCAN": 9.3}, "slopes_of_the_formation_energy": {"meV_per_%_of_biaxial_strain": {"(0 0 1)": {"HSE06": -180, "DD-r²SCAN": -181, "r²SCAN": -172}}, "meV_per_%_of_strain_under_uniaxial_stress": {"[1 0 0]": {"HSE06": -36, "DD-r²SCAN": -39, "r²SCAN": -34}, "[1 1 0]": {"HSE06": -52, "DD-r²SCAN": -53, "r²SCAN": -49}, "[0 1 0]": {"HSE06": -32, "DD-r²SCAN": -35, "r²SCAN": -33}}}}, {"charge": -2, "net_spin_μB": 0, "structure_in_HSE06": {"point_group_within_0.1_Å": "-3", "in_words": "One Cu has 6 O at 2.08 to 2.09 Å, and lies on a site of Al, which in the perfect crystal has 6 neighbours at a mean 1.90 Å.", "nearest_atoms_Å": ["Cu 0.00 0.00 0.00", "O -0.26 1.70 1.19", "O 0.26 -1.70 -1.19", "O -1.34 -1.08 1.18", "O 1.34 1.08 -1.18", "O 1.61 -0.62 1.17", "O -1.61 0.62 -1.18"]}, "Bader_charges_and_volumes_in_HSE06": "Cu +0.74 e and 8.7 Å³", "elastic_dipole_eV": {"HSE06": [19.7, 19.7, 17.2, 0.0, 0.0, 0.0], "DD-r²SCAN": [19.8, 19.8, 17.6, 0.0, 0.0, 0.0], "r²SCAN": [18.2, 18.2, 16.3, 0.0, 0.0, 0.0]}, "relaxation_volume_Å3": {"HSE06": 15.1, "DD-r²SCAN": 14.5, "r²SCAN": 14.1}, "relaxation_volume_with_the_Fermi_level_at_the_conduction_band_Å3": {"HSE06": 18.1, "DD-r²SCAN": 17.1, "r²SCAN": 16.0}, "slopes_of_the_formation_energy": {"meV_per_%_of_biaxial_strain": {"(0 0 1)": {"HSE06": -317, "DD-r²SCAN": -318, "r²SCAN": -292}}, "meV_per_%_of_strain_under_uniaxial_stress": {"[1 0 0], [1 1 0], [0 1 0]": {"HSE06": -70, "DD-r²SCAN": -75, "r²SCAN": -66}}}}], "levels": [{"transition": "(0/-1)", "above_the_valence_band_eV": {"HSE06": 1.96, "DD-r²SCAN": 2.53, "r²SCAN": 1.74}, "growth_of_its_distance_from_the_valence_band_meV_per_GPa": {"HSE06": 32, "DD-r²SCAN": 32, "r²SCAN": 28}, "growth_of_its_distance_from_the_conduction_band_meV_per_GPa": {"HSE06": -41, "DD-r²SCAN": -41, "r²SCAN": -34}}, {"transition": "(-1/-2)", "above_the_valence_band_eV": {"HSE06": 4.29, "DD-r²SCAN": 5.1, "r²SCAN": 3.42}, "growth_of_its_distance_from_the_valence_band_meV_per_GPa": {"HSE06": 40, "DD-r²SCAN": 38, "r²SCAN": 36}, "growth_of_its_distance_from_the_conduction_band_meV_per_GPa": {"HSE06": -49, "DD-r²SCAN": -47, "r²SCAN": -42}}], "agreement_of_the_methods": "Each of the defect's volumes and slopes has 3 methods. Of the 17 that aren't close to zero, they agree on every sign, and their range is a median 11% of the largest size. They agree on the order of the charges' volumes. With r²SCAN in a supercell of 330 sites with its own shape and k-point, the relaxation volume of the charge 0 is 3.8 Å³ against 3.8, which differs by 0% of the host's volume per atom. Its dipole's components change by up to 0.0 eV and its principal values by 0.0, of at most 5.3. With r²SCAN in a supercell of 330 sites with its own shape and k-point, the relaxation volume of the charge -1 is 8.3 Å³ against 8.3, which differs by 0% of the host's volume per atom. Its dipole's components change by up to 0.5 eV and its principal values by 0.2, of at most 11.8. With r²SCAN in a supercell of 330 sites with its own shape and k-point, the relaxation volume of the charge -2 is 14.1 Å³ against 14.1, which differs by 0% of the host's volume per atom. Its dipole's components change by up to 0.1 eV and its principal values by 0.1, of at most 18.2.", "series_in_HSE06": {"hydrostatic_pressure": {"volume_change_%": [-1.5, 0.0, 1.5], "pressure_GPa": [3.1, 0.0, -2.89], "band_gap_eV": [5.426, 5.456, 5.486], "charge_0": {"change_in_formation_energy_meV": [68, 0, -67], "mean_distance_from_Cu_to_its_6_nearest_O_Å": [1.934, 1.946, 1.958]}, "charge_-1": {"change_in_formation_energy_meV": [163, 0, -160], "mean_distance_from_Cu_to_its_6_nearest_O_Å": [1.999, 2.013, 2.027]}, "charge_-2": {"change_in_formation_energy_meV": [282, 0, -280], "mean_distance_from_Cu_to_its_6_nearest_O_Å": [2.069, 2.086, 2.103]}, "(0/-1)_above_the_valence_band_eV": [2.051, 1.956, 1.863], "(-1/-2)_above_the_valence_band_eV": [4.413, 4.294, 4.175]}, "biaxial_strain_on_(0 0 1)": {"strain_%": [-2.0, -1.0, 0.0, 1.0, 2.0], "stress_GPa": [-9.81, -4.72, 0.0, 4.4, 8.5], "volume_change_per_unit_strain": 1.55, "band_gap_eV": [5.244, 5.36, 5.456, 5.516, 5.526], "rise_of_the_valence_top_beyond_its_mean_slope_meV": [13, 3, 0, 23, 87], "charge_0": {"change_in_formation_energy_meV": [127, 82, 0, -87, -178], "mean_distance_from_Cu_to_its_6_nearest_O_Å": [1.922, 1.932, 1.946, 1.96, 1.975]}, "charge_-1": {"change_in_formation_energy_meV": [null, null, 0, -210, -469], "mean_distance_from_Cu_to_its_6_nearest_O_Å": [null, null, 2.013, 2.029, 2.046]}, "charge_-2": {"change_in_formation_energy_meV": [450, null, 0, -374, -852], "mean_distance_from_Cu_to_its_6_nearest_O_Å": [2.055, null, 2.086, 2.106, 2.128]}, "(0/-1)_above_the_valence_band_eV": [null, null, 1.956, 1.833, 1.665], "(-1/-2)_above_the_valence_band_eV": [null, null, 4.294, 4.13, 3.912]}, "uniaxial_stress_along_[1 0 0]_unless_another_is_named": {"strain_%": [-1.0, 0.0, 1.0], "stress_GPa": [-2.82, 0.0, 3.0], "volume_change_per_unit_strain": 0.34, "band_gap_eV": [4.99, 5.456, 5.163], "rise_of_the_valence_top_beyond_its_mean_slope_meV": [78, 0, 32], "charge_0": {"change_in_formation_energy_meV": [14, 0, -24], "mean_distance_from_Cu_to_its_6_nearest_O_Å": [1.943, 1.946, 1.949]}, "charge_-1": {"direction": ["[0 1 0]", null, "[1 1 0]"], "change_in_formation_energy_meV": [-72, 0, -107], "mean_distance_from_Cu_to_its_6_nearest_O_Å": [2.01, 2.013, 2.017]}, "charge_-2": {"change_in_formation_energy_meV": [-95, 0, -148], "mean_distance_from_Cu_to_its_6_nearest_O_Å": [2.081, 2.086, 2.091]}, "(0/-1)_above_the_valence_band_eV": [1.871, 1.956, 1.873], "(-1/-2)_above_the_valence_band_eV": [4.271, 4.294, 4.254]}}, "run_times": ["HSE06 relaxation and search for lower states of the perfect supercell, in the DFT code (160 atoms): 37 s on one H200.", "HSE06 relaxation and search for lower states, in the DFT code, 4 runs (160 atoms): 1,682 to 4,867 s each on 16 vCPUs (Intel Xeon).", "HSE06 relaxations and searches for lower states under strain of the perfect supercell, in the DFT code, 5 runs (160 atoms): 50 to 96 s each on one H200.", "HSE06 relaxations and searches for lower states under strain, in the DFT code, 3 runs (160 atoms): 7,719 to 11,654 s each on 16 vCPUs (AMD EPYC, Intel Xeon).", "DD-r²SCAN relaxation and search for lower states of the perfect supercell, in the DFT code (160 atoms): 49 s on one H200.", "DD-r²SCAN relaxation and search for lower states, in the DFT code, 3 runs (160 atoms): 46 to 64 s each on one H100.", "r²SCAN relaxation and search for lower states of the perfect supercell, in the DFT code (160 atoms): 339 s on 8 vCPUs (AMD EPYC).", "r²SCAN relaxation and search for lower states, in the DFT code, 3 runs (160 atoms): 239 to 325 s each on 8 vCPUs (AMD EPYC).", "r²SCAN relaxation and search for lower states of the perfect supercell, in the DFT code (330 atoms): 1,852 s on 16 vCPUs (Intel Xeon).", "r²SCAN relaxation and search for lower states, in the DFT code, 3 runs (330 atoms): 868 to 1,902 s each on 16 vCPUs (Intel Xeon)."]}